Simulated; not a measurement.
{"material": "amorphous Si₅₃La₄₇ oxide", "family": "silicate, aluminate and oxynitride glasses", "design": {"Al": 0, "Mg": 0, "Sr": 0, "La": 47, "Y": 0, "Sc": 0, "Ta": 0, "Ti": 0, "nitrogen": 0}, "nominal_atomic_percent": {"Si": 19.17, "La": 17.0, "O": 63.83}, "method": "One small cell of this glass, which a learned potential quenched from the melt. r²SCAN in the DFT code relaxed the atoms without spin, in a cell whose volume the potential had set, and HSE06 was run on the result. A gap lies between a cell's highest filled and lowest empty levels at Γ, so tail and defect states count. The formation energy is from the elements' crystals and O₂ and N₂ molecules, with no correction. The quench is many orders of magnitude faster than any real melt's, and the glass has no hydrogen or pores, so a deposited film may be denser or lighter. This composition may crystallise or unmix when it is really melted.", "check_against_measurements": "None of these values has been checked against measurements.", "atoms_in_the_cell": {"La": 14, "O": 53, "Si": 16}, "shows_crystalline_order": false, "formation_energy_ev_per_atom": -3.322, "r2scan_gap_ev": 4.574, "hse06_gap_ev": 5.752, "relaxation": {"converged": true, "steps": 7, "energy_change_ev": -0.154, "largest_force_left_ev_per_angstrom": 0.037}, "structure_from_the_learned_potential": {"cubic_cell_side_angstrom": 10.71, "positions_angstrom": {"La": [[6.88, 4.747, 0.208], [7.835, 2.244, 8.317], [6.427, 8.584, 4.245], [3.931, 5.485, 2.341], [2.072, 9.109, 9.009], [1.761, 0.074, 5.501], [7.625, 6.889, 7.317], [3.206, 9.072, 2.332], [10.556, 4.274, 5.455], [5.917, 1.617, 2.922], [3.14, 3.88, 8.606], [3.041, 6.761, 5.892], [6.265, 9.503, 0.074], [1.643, 1.444, 0.685]], "O": [[9.166, 8.948, 8.507], [8.579, 0.269, 6.858], [1.104, 7.405, 7.765], [5.975, 2.924, 9.585], [1.278, 0.343, 2.971], [5.63, 8.24, 6.556], [10.216, 7.949, 2.762], [7.65, 8.647, 2.223], [0.867, 3.268, 10.063], [9.326, 8.767, 0.31], [2.618, 10.084, 0.378], [3.609, 7.157, 8.771], [4.508, 4.896, 6.742], [5.195, 3.336, 1.317], [3.098, 4.572, 4.378], [10.209, 2.311, 2.651], [6.257, 4.089, 4.7], [9.719, 5.78, 7.19], [2.761, 2.814, 2.497], [1.932, 6.935, 2.291], [8.127, 0.181, 9.878], [5.709, 2.528, 6.686], [7.09, 4.574, 7.276], [10.047, 0.62, 4.692], [4.403, 5.259, 10.423], [5.083, 0.079, 6.214], [4.368, 7.272, 3.898], [3.98, 1.971, 4.721], [8.854, 2.609, 6.022], [9.523, 10.494, 2.217], [3.509, 2.231, 10.212], [1.408, 4.875, 7.353], [6.289, 6.904, 9.607], [5.179, 10.081, 2.891], [6.518, 5.516, 2.468], [8.907, 3.836, 9.626], [4.495, 7.737, 0.6], [8.723, 4.42, 3.556], [1.426, 2.541, 4.908], [5.581, 0.898, 0.609], [0.104, 5.714, 9.62], [0.152, 10.62, 9.835], [3.164, 1.73, 7.208], [7.461, 0.812, 4.432], [0.687, 6.236, 4.58], [8.685, 8.575, 5.98], [0.285, 9.949, 6.936], [7.79, 2.889, 1.665], [7.416, 6.404, 4.868], [3.183, 9.218, 6.855], [9.917, 4.478, 1.166], [1.676, 8.606, 4.28], [5.039, 9.782, 8.747]], "Si": [[9.145, 3.491, 2.228], [10.341, 4.277, 10.271], [4.653, 6.814, 9.94], [4.778, 9.47, 7.198], [5.875, 4.15, 6.328], [5.021, 2.305, 0.054], [9.202, 8.9, 1.937], [10.447, 0.741, 3.115], [8.652, 1.125, 5.436], [9.447, 9.547, 6.986], [7.226, 5.172, 3.873], [2.746, 3.015, 4.088], [0.383, 6.01, 8.015], [4.45, 1.579, 6.282], [0.89, 7.388, 3.473], [9.425, 9.922, 9.843]]}}, "structure_relaxed_by_dft": {"cubic_cell_side_angstrom": 10.71, "positions_angstrom": {"La": [[6.887, 4.756, 0.243], [7.851, 2.228, 8.349], [6.475, 8.586, 4.243], [3.893, 5.426, 2.35], [2.174, 9.109, 9.07], [1.705, 0.034, 5.477], [7.618, 6.866, 7.338], [3.214, 9.053, 2.309], [10.538, 4.334, 5.497], [5.879, 1.619, 2.942], [3.168, 3.939, 8.602], [3.14, 6.776, 5.886], [6.267, 9.494, 0.078], [1.643, 1.462, 0.707]], "O": [[9.095, 8.969, 8.464], [8.532, 0.279, 6.84], [1.023, 7.501, 7.921], [5.974, 2.931, 9.596], [1.245, 0.328, 2.967], [5.605, 8.198, 6.548], [10.249, 7.998, 2.713], [7.65, 8.614, 2.164], [0.821, 3.247, 10.041], [9.325, 8.783, 0.264], [2.621, 10.153, 0.402], [3.642, 7.041, 8.683], [4.556, 4.85, 6.745], [5.199, 3.343, 1.33], [3.094, 4.586, 4.411], [10.212, 2.297, 2.636], [6.266, 4.049, 4.685], [9.738, 5.797, 7.242], [2.799, 2.796, 2.56], [1.95, 6.925, 2.28], [8.152, 0.22, 9.855], [5.764, 2.484, 6.684], [7.133, 4.548, 7.26], [10.029, 0.615, 4.685], [4.438, 5.293, 10.459], [5.098, 0.057, 6.215], [4.392, 7.269, 3.913], [3.99, 1.965, 4.756], [8.887, 2.619, 6.04], [9.476, 10.505, 2.194], [3.498, 2.302, 10.243], [1.447, 4.981, 7.373], [6.307, 6.934, 9.592], [5.209, 10.069, 2.902], [6.522, 5.519, 2.484], [8.882, 3.866, 9.613], [4.443, 7.825, 0.482], [8.728, 4.388, 3.56], [1.429, 2.561, 4.973], [5.527, 0.894, 0.614], [0.107, 5.711, 9.667], [0.18, 10.599, 9.792], [3.219, 1.742, 7.262], [7.46, 0.848, 4.428], [0.63, 6.211, 4.504], [8.631, 8.575, 5.937], [0.228, 9.96, 6.884], [7.779, 2.859, 1.662], [7.439, 6.36, 4.892], [3.179, 9.206, 6.823], [9.889, 4.449, 1.167], [1.691, 8.575, 4.279], [4.99, 9.731, 8.739]], "Si": [[9.125, 3.458, 2.229], [10.319, 4.273, 10.269], [4.672, 6.818, 9.896], [4.772, 9.44, 7.177], [5.918, 4.102, 6.32], [5.018, 2.321, 0.064], [9.199, 8.906, 1.889], [10.41, 0.73, 3.107], [8.646, 1.151, 5.436], [9.387, 9.547, 6.947], [7.234, 5.146, 3.88], [2.745, 3.023, 4.153], [0.392, 6.062, 8.076], [4.473, 1.561, 6.307], [0.89, 7.386, 3.445], [9.438, 9.934, 9.797]]}}, "run_times": ["a learned potential's quench at 7 K/ps in LAMMPS, 4 melts to a run, 4 runs (398 to 401 atoms): 2,979 to 4,311 s each on 4 vCPUs (AMD EPYC).", "a learned potential's quench of 6 small cells in LAMMPS (80 atoms): 288 s on 4 vCPUs (AMD EPYC).", "r²SCAN relaxation, 6 runs (80 to 83 atoms): 33 to 93 s each on 16 vCPUs (AMD EPYC, Intel Xeon).", "r²SCAN single point, 6 runs (80 to 83 atoms): 6 to 13 s each on 16 vCPUs (AMD EPYC, Intel Xeon).", "HSE06 single point, 6 runs (80 to 83 atoms): 16 to 27 s each on 16 vCPUs (AMD EPYC, Intel Xeon)."]}